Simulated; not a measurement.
{"series": "The slip by 1/2[1 -1 0] on (1 1 1), in the shuffle set in zinc-blende BAs, by biaxial strain", "what_changes": "the biaxial strain", "about": "These values are gathered from the members' own records, and the series may have further members that aren't given here. A pair of members is compared in the methods that have both. The methods disagree on it if two put it in opposite orders, each by more than any stated margin, and it's otherwise too close to tell if one is within that margin. Signs are counted likewise. A percentage is null where the mean size is within the margin. Agreement between methods doesn't show that they're right.", "quantities": [{"quantity": "the highest energy on the straight path, in mJ/m²", "methods_and_checks": [{"for": ["−2% of biaxial strain", "+2% of biaxial strain"], "about": "r²SCAN relaxed a member in the DFT code, with plane waves and PAW, and any other functional is a single point on that structure, scaled to its own volume but for HSE06 and TASK. The strain lies in the fault's plane, and the crystal is free along the normal. The energy of slip hasn't been checked against measurements. The effect of strain or of carriers hasn't been checked against measurements."}, {"for": ["none"], "about": "r²SCAN relaxed a member in the DFT code, with plane waves and PAW, and any other functional is a single point on that structure, scaled to its own volume but for HSE06 and TASK. The energy of slip hasn't been checked against measurements."}], "members": [{"member": "−2% of biaxial strain", "r2SCAN": 3146.0, "HSE06": 3387.0, "PBEsol": 2928.0, "LDA": 3028.0}, {"member": "none", "r2SCAN": 3134.0, "HSE06": 3365.0, "PBEsol": 2940.0, "LDA": 3037.0}, {"member": "+2% of biaxial strain", "r2SCAN": 3095.0, "HSE06": 3329.0, "PBEsol": 2925.0, "LDA": 3018.0}], "agreement": {"margin": 5.0, "all methods": {"on_each_member's_sign": {"agree": 3, "disagree": 0}, "on_each_pair's_order": {"agree": 1, "disagree": 1, "too_close_to_tell": 1}}, "HSE06 against r2SCAN": {"on_each_member's_sign": {"agree": 3, "disagree": 0}, "on_each_pair's_order": {"agree": 3, "disagree": 0}, "mean_difference": 235.0, "mean_absolute_difference_as_percent_of_the_mean_size": 7.5, "mean_absolute_difference_in_changes_between_members_as_percent_of_their_mean_size": 19.6}, "PBEsol against r2SCAN": {"on_each_member's_sign": {"agree": 3, "disagree": 0}, "on_each_pair's_order": {"agree": 1, "disagree": 1, "too_close_to_tell": 1}, "mean_difference": -194.0, "mean_absolute_difference_as_percent_of_the_mean_size": 6.2, "mean_absolute_difference_in_changes_between_members_as_percent_of_their_mean_size": 94.1}, "LDA against r2SCAN": {"on_each_member's_sign": {"agree": 3, "disagree": 0}, "on_each_pair's_order": {"agree": 2, "disagree": 1}, "mean_difference": -97.3, "mean_absolute_difference_as_percent_of_the_mean_size": 3.1, "mean_absolute_difference_in_changes_between_members_as_percent_of_their_mean_size": 80.4}}}, {"quantity": "the highest energy on the path that relaxes sideways, in mJ/m²", "methods_and_checks": [{"for": ["−2% of biaxial strain", "+2% of biaxial strain"], "about": "r²SCAN relaxed a member in the DFT code, with plane waves and PAW, and any other functional is a single point on that structure, scaled to its own volume but for HSE06 and TASK. The strain lies in the fault's plane, and the crystal is free along the normal. The energy of slip hasn't been checked against measurements. The effect of strain or of carriers hasn't been checked against measurements."}, {"for": ["none"], "about": "r²SCAN relaxed a member in the DFT code, with plane waves and PAW, and any other functional is a single point on that structure, scaled to its own volume but for HSE06 and TASK. The energy of slip hasn't been checked against measurements."}], "members": [{"member": "−2% of biaxial strain", "r2SCAN": 2956.0, "HSE06": 3170.0, "PBEsol": 2695.0, "LDA": 2782.0}, {"member": "none", "r2SCAN": 2962.0, "HSE06": 3174.0, "PBEsol": 2732.0, "LDA": 2818.0}, {"member": "+2% of biaxial strain", "r2SCAN": 2946.0, "HSE06": 3161.0, "PBEsol": 2738.0, "LDA": 2821.0}], "agreement": {"margin": 5.0, "all methods": {"on_each_member's_sign": {"agree": 3, "disagree": 0}, "on_each_pair's_order": {"agree": 0, "disagree": 2, "too_close_to_tell": 1}}, "HSE06 against r2SCAN": {"on_each_member's_sign": {"agree": 3, "disagree": 0}, "on_each_pair's_order": {"agree": 2, "disagree": 0, "too_close_to_tell": 1}, "mean_difference": 214.0, "mean_absolute_difference_as_percent_of_the_mean_size": 7.2, "mean_absolute_difference_in_changes_between_members_as_percent_of_their_mean_size": 18.8}, "PBEsol against r2SCAN": {"on_each_member's_sign": {"agree": 3, "disagree": 0}, "on_each_pair's_order": {"agree": 1, "disagree": 2}, "mean_difference": -233.0, "mean_absolute_difference_as_percent_of_the_mean_size": 7.9, "mean_absolute_difference_in_changes_between_members_as_percent_of_their_mean_size": 331.3}, "LDA against r2SCAN": {"on_each_member's_sign": {"agree": 3, "disagree": 0}, "on_each_pair's_order": {"agree": 1, "disagree": 1, "too_close_to_tell": 1}, "mean_difference": -148.0, "mean_absolute_difference_as_percent_of_the_mean_size": 5.0, "mean_absolute_difference_in_changes_between_members_as_percent_of_their_mean_size": 306.2}}}]}